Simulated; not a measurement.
{"material": "R-3m RbPrSe₂(10-14) on Pnnm RuSb₂(110)", "family": "junctions of semiconductors and insulators", "design": {"substrate": "RuSb2", "film": "RbPrSe2", "fit": 1}, "method": "One abrupt interface between two stoichiometric slabs in vacuum, at 0 K, with the film strained to the substrate. Indices are on the axes of each space group's standard setting. Each crystal was relaxed beforehand in r²SCAN+rVV10 in VASP. The learned potential PET-MAD ranked its faces and endings, and with D3 chose the arrangement, and but for magnetic metals and some other magnets set the film's thinning and inner displacements and each slab's far face, which DFT holds as they are. r²SCAN+rVV10 in our DFT code (PAW, 480 eV, dipole correction) relaxed up to 6 Å on each side of the interface, and the same atoms of each slab alone, for up to three pairs of endings. The values are those of the pair with the highest work of separation less the cost of its two cuts, which is the potential's less what the bare slabs gain in DFT. Band edges are those of the unstrained bulk crystals in HSE06, plus any spin–orbit shift from r²SCAN in VASP, lined up by the atoms' potentials in each slab's middle, and followed to the interface along any field there.", "check_against_measurements": {"summary": "The valence offsets were compared with published measurements on 103 pairs, whatever face was measured, and the conduction offsets on 40, many of them derived from measured gaps. They were 0.91 and 0.93 eV off (root mean square). Half of the valence offsets were within 0.38 eV, but 19 missed by over 1 eV, and the worst by 3.9 eV. Sorted afterwards, those with a face that is said to be made neutral by a partly filled plane, or with a warning of a field, did no better than predicting no change, and those with a gap of over 6 eV were about 1.2 eV off. The work and the dipole are unchecked. About a fifth of the library was added after this comparison: most of its magnets, ordered alloys and semimetals, every crystal of over 24 atoms, and those with Pr, Nd or a noble gas.", "properties": {"valence offset": {"bar": "missed, with a mean error in a change of 0.92 eV, against a bar of 0.35 and 1.76 for predicting no change", "least_change_taken_as_resolved": "0.95 eV"}, "conduction offset": {"bar": "missed, with a mean error in a change of 0.70 eV, against a bar of 0.35 and 1.42 for predicting no change", "least_change_taken_as_resolved": "0.95 eV"}}}, "warnings": ["The 4f electrons of Pr are held in the core, as for a trivalent atom, by pslibrary's PAW files with an added f projector that was set by agreement with VASP.", "In real RbPrSe₂, 4f levels can lie inside this gap, which may then be narrower, and neither code has them.", "Nothing tests how far the two crystals would react in time, or whether this interface could be grown. Other faces, endings or oxygen contents can give very different values."], "caution": "Some of these results are doubtful; see the notes after them.", "substrate": {"formula": "RuSb2", "space_group": "Pnnm", "lattice_lengths_A": [5.96, 6.696, 3.201], "face": "(110)", "cells_in_the_ending": 1, "outer_planes_before_relaxing": "Sb, Sb at 1.3 Å, Ru₂ at 2.0 Å, Sb at 2.8 Å", "on_the_relaxed_bare_face": "each element's outermost atom lies at a depth of 0.0 Å for Sb and 2.1 Å for Ru", "hse06_gap_eV": 0.52, "r2scan_rvv10_gap_without_spin_orbit_coupling_eV": 0.17, "spin_orbit_coupling_included": true, "bare_ionisation_energy_eV": 5.06, "bare_electron_affinity_eV": 4.53}, "film": {"formula": "RbPrSe2", "space_group": "R-3m", "lattice_lengths_A": [4.378, 4.378, 23.768], "face": "(10-14)", "cells_in_the_ending": 1, "outer_planes_before_relaxing": "RbPrSe, Se at 0.4 Å", "on_the_relaxed_bare_face": "each element's outermost atom lies at a depth of 0.0 Å for Rb, 0.0 Å for Se and 0.4 Å for Pr", "note": "The lattice lengths are the unstrained crystal's, and the bare levels the strained film's.", "hse06_gap_eV": 2.51, "r2scan_rvv10_gap_without_spin_orbit_coupling_eV": 2.19, "spin_orbit_coupling_included": true, "bare_ionisation_energy_eV": 5.03, "bare_electron_affinity_eV": 2.51}, "fit": "2 cells of RbPrSe₂(10-14) on 3 of RuSb₂(110), with [1-210] along [1-10], in 86.1 Å² and 138 atoms; the film is strained by +2.4% and +2.2% in the plane and −0.6% along its normal", "values": {"valence_offset_eV": -1.11, "conduction_offset_eV": 0.88, "work_of_separation_J_per_m2": 0.46, "shortest_distance_across_A": 2.7, "interface_dipole_eV": -1.14, "alignment": "straddling (type I), with the lower conduction edge in RuSb₂ and the higher valence edge in RuSb₂"}, "standard_errors": {}, "definitions": {"valence_offset_eV": "The film's valence edge less the substrate's.", "conduction_offset_eV": "The film's conduction edge less the substrate's.", "work_of_separation_J_per_m2": "The energy to part the interface into two relaxed slabs, with the film still strained.", "shortest_distance_across_A": "The shortest distance between an atom of the substrate and one of the film.", "interface_dipole_eV": "How far joining raises the film's levels against the substrate's, from where a common vacuum level puts them."}, "search": ["the learned potential PET-MAD, with D3's dispersion, relaxed 32 placings, and has a work of separation of 0.53 J/m² for this one", "RuSb₂ ends, before relaxing and in one cell of its face, in Sb, Sb at 1.3 Å, Ru₂ at 2.0 Å, Sb at 2.8 Å", "RbPrSe₂ ends, before relaxing and in one cell of its face, in RbPrSe, Se at 0.4 Å", "the potential has no spin, and was given La in place of Pr"], "other_endings": [], "bonding": "shortest distance across 2.70 Å (Se–Sb, the film's atom first); contacts within 1.17 times their covalent radii and 0.7 Å of both atoms' shortest: Se–Sb 2.3 per nm² at 2.70–2.90 Å, Rb–Sb 4.6 per nm² at 3.42–3.99 Å, Pr–Sb 2.3 per nm² at 3.50–3.52 Å", "structure": {"cell_A": [[0.0, 8.964, 0.0], [-9.604, 0.0, 0.0], [0.0, 0.0, 53.76]], "symbols": "Sb Sb Ru Ru Sb Sb Sb Sb Ru Ru Sb Sb Sb Sb Ru Ru Sb Sb Sb Sb Ru Ru Sb Sb Sb Sb Ru Ru Sb Sb Sb Sb Ru Ru Sb Sb Sb Sb Ru Ru Sb Sb Sb Sb Ru Ru Sb Sb Sb Sb Ru Ru Sb Sb Sb Sb Ru Ru Sb Sb Sb Sb Ru Ru Sb Sb Sb Sb Ru Ru Sb Sb Sb Sb Ru Ru Sb Sb Sb Sb Ru Ru Sb Sb Sb Sb Ru Ru Sb Sb Se Rb Pr Se Se Rb Pr Se Se Rb Pr Se Se Rb Pr Se Se Rb Pr Se Se Rb Pr Se Se Rb Pr Se Se Rb Pr Se Se Rb Pr Se Se Rb Pr Se Se Rb Pr Se Se Rb Pr Se", "substrate_atoms": 90, "positions_from_the_learned_potential_A": [[-6.4, 3.89, 6.92], [-4.8, 8.89, 7.86], [-6.4, 6.93, 8.63], [-4.8, 2.45, 8.55], [-4.8, 4.99, 9.44], [-6.4, 1.89, 10.61], [-6.4, 8.0, 11.01], [-4.8, 4.89, 12.27], [-6.4, 2.92, 13.06], [-4.8, 7.4, 13.06], [-4.8, 0.95, 13.85], [-6.4, 6.85, 15.11], [-6.4, 3.99, 15.47], [-4.8, 0.93, 16.73], [-6.4, 7.92, 17.51], [-4.8, 3.44, 17.51], [-4.8, 5.96, 18.3], [-6.4, 2.89, 19.56], [-6.4, 0.03, 19.92], [-4.8, 5.93, 21.18], [-6.4, 3.96, 21.96], [-4.8, 8.44, 21.96], [-4.8, 1.99, 22.75], [-6.41, 7.83, 24.01], [-6.42, 4.98, 24.43], [-4.86, 1.87, 25.53], [-6.44, 8.88, 26.35], [-4.8, 4.4, 26.48], [-4.81, 6.98, 27.13], [-6.37, 3.11, 28.22], [-3.2, 3.89, 6.92], [-1.6, 8.89, 7.86], [-3.2, 6.93, 8.63], [-1.6, 2.45, 8.55], [-1.6, 4.99, 9.44], [-3.2, 1.89, 10.61], [-3.2, 8.0, 11.01], [-1.6, 4.89, 12.27], [-3.2, 2.92, 13.06], [-1.6, 7.4, 13.06], [-1.6, 0.95, 13.85], [-3.2, 6.85, 15.11], [-3.2, 3.99, 15.47], [-1.6, 0.93, 16.73], [-3.2, 7.92, 17.51], [-1.6, 3.44, 17.51], [-1.6, 5.96, 18.3], [-3.2, 2.89, 19.56], [-3.2, 0.03, 19.92], [-1.6, 5.93, 21.18], [-3.2, 3.96, 21.96], [-1.6, 8.44, 21.96], [-1.6, 1.99, 22.75], [-3.2, 7.86, 24.03], [-3.2, 5.0, 24.43], [-1.54, 1.88, 25.53], [-3.2, 0.03, 26.41], [-1.59, 4.4, 26.48], [-1.59, 6.98, 27.14], [-3.2, 2.83, 27.94], [-9.6, 3.89, 6.92], [-8.0, 8.89, 7.86], [-9.6, 6.93, 8.63], [-8.0, 2.45, 8.55], [-8.0, 4.99, 9.44], [-9.6, 1.89, 10.61], [-9.6, 8.0, 11.01], [-8.0, 4.89, 12.27], [0.0, 2.92, 13.06], [-8.0, 7.4, 13.06], [-8.0, 0.95, 13.85], [0.0, 6.85, 15.11], [0.0, 3.99, 15.47], [-8.0, 0.93, 16.73], [0.0, 7.92, 17.51], [-8.0, 3.44, 17.51], [-8.0, 5.96, 18.3], [0.0, 2.89, 19.56], [0.0, 0.03, 19.92], [-8.0, 5.93, 21.18], [0.0, 3.96, 21.96], [-8.0, 8.44, 21.96], [-8.0, 1.99, 22.75], [-9.6, 7.83, 24.01], [-9.59, 4.98, 24.43], [-8.0, 1.91, 25.58], [-9.57, 8.89, 26.35], [-8.0, 4.43, 26.52], [-8.02, 6.97, 27.34], [-0.01, 3.07, 28.19], [-1.37, 5.9, 46.84], [-4.16, 3.66, 46.77], [-9.07, 3.66, 46.48], [-6.96, 5.9, 46.49], [-8.89, 3.66, 43.58], [-2.05, 5.91, 43.49], [-6.79, 5.9, 43.51], [-4.75, 3.66, 43.32], [-6.77, 5.9, 40.47], [-9.51, 3.67, 40.28], [-4.7, 3.68, 40.28], [-2.64, 5.93, 40.1], [-4.69, 3.66, 37.29], [-7.42, 5.91, 37.11], [-2.62, 5.92, 37.11], [-0.55, 3.69, 36.93], [-2.58, 5.93, 34.07], [-5.3, 3.68, 33.99], [-0.51, 3.7, 33.91], [-8.07, 5.92, 33.71], [-0.42, 3.76, 30.92], [-3.15, 5.83, 30.41], [-7.94, 1.34, 30.7], [-5.96, 3.79, 30.79], [-1.37, 1.42, 46.84], [-4.16, 8.14, 46.77], [-9.07, 8.14, 46.48], [-6.96, 1.42, 46.49], [-8.89, 8.15, 43.58], [-2.05, 1.43, 43.49], [-6.79, 1.42, 43.51], [-4.75, 8.15, 43.32], [-6.77, 1.42, 40.47], [-9.51, 8.15, 40.28], [-4.7, 8.16, 40.28], [-2.64, 1.45, 40.1], [-4.69, 8.14, 37.29], [-7.42, 1.43, 37.11], [-2.62, 1.44, 37.11], [-0.55, 8.17, 36.93], [-2.57, 1.45, 34.12], [-5.33, 8.13, 33.94], [-0.5, 8.15, 33.9], [-8.06, 1.46, 33.7], [-0.43, 8.17, 30.91], [-3.19, 1.1, 30.86], [-7.97, 6.02, 30.66], [-5.95, 8.15, 30.65]], "relaxed_positions_A": [[-6.4, 3.89, 6.92], [-4.8, 8.89, 7.86], [-6.4, 6.93, 8.63], [-4.8, 2.45, 8.55], [-4.8, 4.99, 9.44], [-6.4, 1.89, 10.61], [-6.4, 8.0, 11.01], [-4.8, 4.89, 12.27], [-6.4, 2.92, 13.06], [-4.8, 7.4, 13.06], [-4.8, 0.95, 13.85], [-6.4, 6.85, 15.11], [-6.4, 3.99, 15.47], [-4.8, 0.93, 16.73], [-6.4, 7.92, 17.51], [-4.8, 3.44, 17.51], [-4.8, 5.96, 18.3], [-6.4, 2.89, 19.56], [-6.4, 0.03, 19.92], [-4.8, 5.93, 21.18], [-6.4, 3.96, 21.96], [-4.8, 8.44, 21.96], [-4.8, 1.99, 22.75], [-6.41, 7.83, 24.01], [-6.41, 4.99, 24.42], [-4.86, 1.88, 25.55], [-6.41, 8.88, 26.34], [-4.86, 4.44, 26.48], [-4.8, 6.98, 27.19], [-6.4, 3.16, 28.21], [-3.2, 3.89, 6.92], [-1.6, 8.89, 7.86], [-3.2, 6.93, 8.63], [-1.6, 2.45, 8.55], [-1.6, 4.99, 9.44], [-3.2, 1.89, 10.61], [-3.2, 8.0, 11.01], [-1.6, 4.89, 12.27], [-3.2, 2.92, 13.06], [-1.6, 7.4, 13.06], [-1.6, 0.95, 13.85], [-3.2, 6.85, 15.11], [-3.2, 3.99, 15.47], [-1.6, 0.93, 16.73], [-3.2, 7.92, 17.51], [-1.6, 3.44, 17.51], [-1.6, 5.96, 18.3], [-3.2, 2.89, 19.56], [-3.2, 0.03, 19.92], [-1.6, 5.93, 21.18], [-3.2, 3.96, 21.96], [-1.6, 8.44, 21.96], [-1.6, 1.99, 22.75], [-3.2, 7.85, 24.02], [-3.2, 4.99, 24.43], [-1.55, 1.88, 25.54], [-3.2, -0.0, 26.37], [-1.54, 4.43, 26.49], [-1.6, 6.99, 27.2], [-3.2, 2.86, 27.88], [-9.6, 3.89, 6.92], [-8.0, 8.89, 7.86], [-9.6, 6.93, 8.63], [-8.0, 2.45, 8.55], [-8.0, 4.99, 9.44], [-9.6, 1.89, 10.61], [-9.6, 8.0, 11.01], [-8.0, 4.89, 12.27], [0.0, 2.92, 13.06], [-8.0, 7.4, 13.06], [-8.0, 0.95, 13.85], [0.0, 6.85, 15.11], [0.0, 3.99, 15.47], [-8.0, 0.93, 16.73], [0.0, 7.92, 17.51], [-8.0, 3.44, 17.51], [-8.0, 5.96, 18.3], [0.0, 2.89, 19.56], [0.0, 0.03, 19.92], [-8.0, 5.93, 21.18], [0.0, 3.96, 21.96], [-8.0, 8.44, 21.96], [-8.0, 1.99, 22.75], [-9.6, 7.84, 24.01], [-9.6, 4.99, 24.42], [-8.0, 1.89, 25.59], [-9.6, 8.89, 26.34], [-8.0, 4.46, 26.49], [-8.02, 6.99, 27.34], [0.02, 3.1, 28.14], [-1.29, 5.94, 46.81], [-4.08, 3.7, 46.74], [-8.99, 3.69, 46.45], [-6.88, 5.94, 46.45], [-8.81, 3.7, 43.55], [-1.97, 5.94, 43.46], [-6.71, 5.94, 43.48], [-4.67, 3.7, 43.29], [-6.69, 5.93, 40.43], [-9.43, 3.71, 40.25], [-4.63, 3.71, 40.25], [-2.56, 5.97, 40.07], [-4.61, 3.69, 37.26], [-7.35, 5.95, 37.08], [-2.54, 5.95, 37.07], [-0.47, 3.73, 36.89], [-2.54, 5.95, 34.06], [-5.27, 3.71, 33.97], [-0.48, 3.72, 33.91], [-8.05, 5.96, 33.72], [-0.44, 3.8, 30.92], [-3.17, 5.89, 30.47], [-7.98, 1.38, 30.77], [-6.01, 3.84, 30.79], [-1.29, 1.46, 46.81], [-4.08, 8.18, 46.74], [-8.99, 8.17, 46.45], [-6.88, 1.45, 46.45], [-8.81, 8.18, 43.55], [-1.97, 1.46, 43.46], [-6.71, 1.46, 43.48], [-4.67, 8.18, 43.29], [-6.69, 1.45, 40.43], [-9.43, 8.19, 40.25], [-4.63, 8.19, 40.25], [-2.56, 1.48, 40.07], [-4.61, 8.17, 37.26], [-7.35, 1.46, 37.08], [-2.54, 1.47, 37.07], [-0.47, 8.21, 36.89], [-2.52, 1.48, 34.1], [-5.29, 8.16, 33.93], [-0.48, 8.18, 33.9], [-8.04, 1.49, 33.71], [-0.45, 8.23, 30.94], [-3.22, 1.16, 30.84], [-7.99, 6.1, 30.73], [-6.0, 8.22, 30.66]], "largest_force_eV_per_A": 0.036}, "notes_on_the_results": {"warnings": ["Alone, the slab of RuSb₂ has states deep in its gap, as a face that isn't fully reconstructed does. Its bare levels, the dipole and the work may therefore be far from a real surface's, and so may the line-up where the crystals hardly bond.", "The joined cell has next to no gap in r²SCAN, so the offsets depend on how the states there are filled.", "The joined cell has rearranged, moving an atom of Sb in RuSb₂ by 1.2 Å, and another search could end elsewhere."]}, "run_times": ["structure search with the learned potential PET-MAD and D3 (138 atoms): 231 s on 16 vCPUs (AMD EPYC).", "r²SCAN+rVV10 potentials and edges of a bulk crystal in our DFT code, 2 runs (4 to 6 atoms): 5 to 6 s each on 16 vCPUs (AMD EPYC).", "HSE06 band edges of a bulk crystal in our DFT code (6 atoms): 38 s on 16 vCPUs (Intel Xeon).", "HSE06 band edges of a bulk crystal in our DFT code (4 atoms): 21 s on 16 vCPUs (AMD EPYC).", "r²SCAN+rVV10 relaxation of a slab in our DFT code, 3 runs (48 to 138 atoms): 68 to 612 s each on 16 vCPUs (Intel Xeon).", "r²SCAN+rVV10 single point of a slab in our DFT code, 3 runs (48 to 138 atoms): 85 to 268 s each on 16 vCPUs (Intel Xeon)."]}